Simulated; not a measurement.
{"what": "One Ar atom of 35 eV hits a monolayer of WSe₂, along the normal, as an ion from a plasma would", "aimed_at": "a point 0.1 Å from the highest atom, which is Se", "series": "Other records change one of the energy, the projectile, the angle, the aim and the surface.", "method": "Born–Oppenheimer dynamics on r²SCAN forces from plane-wave PAW DFT in VASP, at a cutoff of 400 eV, with the PAW files Se_GW, W_sv_GW and Ar_GW, the Γ point, Gaussian smearing of 0.08 eV and no dipole correction. Our script moved the atoms by velocity Verlet, with a varying time step. The slab was relaxed in r²SCAN, to forces of 0.03 eV/Å, and starts at rest, with no thermal or zero-point motion. The Ar arrives as a neutral atom with 35 eV far from the surface, and stands for an ion that has been neutralised on its way in. Atoms over 6.8 Å to the side of the first contact have a weak friction, which takes up what would have spread sideways, unless the projectile has touched them or they're off their sites. Spin-polarised states are tried as atoms come loose. They're also tried every 70 steps while a bond is broken. From 182 fs on, up to 32 more trials come every four steps while a recoil of B, C, N, O, S, Se, Mo or W that has been torn from its bonds has no moment, or has come back with a high spin (when a lower one is tried), and up to 20 of them every ten steps while a bond is broken and there's no spin. A torn recoil counts as loose. If a trial's state is lower, and the atom or group that gains the moment is loose, that gets the difference back as motion, having been pulled back by too high a state. Otherwise the difference is lost. Whatever comes clear of the slab is taken out of the cell, and its energy is corrected for the rest of its way by calculating it and the slab apart. The run ends 60 fs after the last atom had 1 eV or was on its way out, or at a limit of time or steps. It goes on for up to 510 fs after the hardest collision while a halogen, or a projectile heavier than He, is driven in and most of the energy is potential, since it may then rebound. This one first stopped at 182 fs, and was continued in case a displaced atom had been slow only at its turning point. If a bond has changed, or the slab has gained or lost an atom, it's then relaxed with its back held, which is a sudden quench.", "surface": "The sheet has the bulk crystal's lattice, and hangs free. For this impact it was repeated sideways, to 1.94 times the area. The cell is W₃₁Se₆₂, over 292 Å², and 3.3 Å thick.", "known_errors": "This is one trajectory, and no yield or mean. The first collision changes smoothly with the aim and the energy, but what leaves and what damage stays can change wholly with a shift of a few tenths of an Å, as a real surface's vibrations would bring. The surface is undamaged, where one under a plasma is soon disordered. The electrons stay in their ground state, so an ion's neutralisation energy and any heating of the electrons are left out. The usual cells' sizes and frictions were tested with the learned potential NEP89 and a ZBL repulsion, on 780 impacts of Ar at 25 to 75 eV on 13 surfaces, against cells of about 800 to 1,500 atoms, which for the amorphous ones were wider but no deeper. The projectile's fate was the same in 97%, and the energy that it kept differed by a mean 0.4% of the impact's. Where either cell lost an atom off its top, both lost as many in about 70%. The counts of broken bonds differed by 28% of their mean. The sheet has no substrate, which would stiffen it, and could catch or send back what passes through. This sort of impact hasn't been checked against measurements.", "depths": "Depths count down from the host's top, which is the highest atom of its own elements in the slab at rest, outside any loose molecule, and are negative above that. Bonds are judged by distance.", "first_atoms_near_the_line_of_flight_in_r²SCAN": [{"atom": "Se", "depth_Å": 0.0, "off_the_line_by_Å": 0.1, "bonded_to": "3 W", "its_shortest_bond_Å": 2.53, "Bader_charge_e": -0.57}, {"atom": "W", "depth_Å": 1.67, "off_the_line_by_Å": 1.81, "bonded_to": "6 Se", "its_shortest_bond_Å": 2.53, "Bader_charge_e": 1.14}, {"atom": "W", "depth_Å": 1.67, "off_the_line_by_Å": 1.94, "bonded_to": "6 Se", "its_shortest_bond_Å": 2.53, "Bader_charge_e": 1.14}, {"atom": "W", "depth_Å": 1.67, "off_the_line_by_Å": 1.97, "bonded_to": "6 Se", "its_shortest_bond_Å": 2.53, "Bader_charge_e": 1.13}], "the_hardest_collision": {"about": "The step with the greatest force on the projectile, before anything had left. Its potential energy counts from the slab at rest and the projectile far away, and is a single point in each method on r²SCAN's structures.", "fs": 22.5, "depth_Å": -1.33, "nearest_atom": "Se", "distance_Å": 1.46, "r²SCAN_force_eV_per_Å": 72.4, "the_projectile's_kinetic_energy_eV": 6.15, "potential_energy_eV": {"r²SCAN": 23.59, "r²SCAN+rVV10": 23.42, "PBEsol": 22.8, "RPBE": 24.06}, "the_methods'_spread": "1.26 eV, which is 4% of the impact's energy"}, "afterwards": {"about": "The slab was relaxed in r²SCAN to forces of 0.04 eV/Å, which can leave a few tenths of an eV of strain. The lasting energy is that of this slab, and of each atom or group that was taken out, relaxed and at rest, over the untouched slab's and the free projectile's. The other methods' are single points on r²SCAN's structures. One k-point couples the damage to its periodic images, so each method's value includes -0.01 eV, by which a shifted 2×2 mesh changes r²SCAN's on the same structures. Places are given less the layer's own drift and ripples.", "lasting_energy_eV (negative is downhill)": {"r²SCAN": 5.33, "r²SCAN+rVV10": 5.59, "PBEsol": 5.95, "RPBE": 4.52}, "methods_on_its_sign": "they agree", "starting_places_with_no_like_atom_within_1_Å": "1 Se"}, "starting_structure": {"about": "36 atoms at and beneath the first contact, relaxed in r²SCAN. All places are in Cartesian Å, with x and y from the aim, and z from the host's top. The line of flight crosses x = y = 0 at z = 0.00.", "cell": [[11.55, -14.289, 0.0], [6.6, 17.147, 0.0], [0.0, 0.0, 17.3]], "r²SCAN_gap_on_these_k-points_eV": 2.23, "atoms": ["Se -0.09 -0.03 0.00", "Se 3.21 -0.03 0.00", "Se 1.56 2.82 0.00", "Se 1.56 -2.89 0.00", "Se -1.74 2.82 0.00", "Se -1.74 -2.89 0.00", "Se -3.39 -0.03 0.00", "Se 4.86 2.82 0.00", "Se 4.86 -2.89 0.00", "Se -0.09 5.68 0.00", "Se -0.09 -5.75 0.00", "Se -5.04 2.82 0.00", "Se -5.04 -2.89 0.00", "Se 6.51 -0.03 0.00", "Se 3.21 5.68 0.00", "W 1.56 0.92 -1.67", "W -0.09 -1.94 -1.67", "W -1.74 0.92 -1.67", "W 3.21 -1.94 -1.67", "W -0.09 3.78 -1.67", "W -3.39 -1.94 -1.67", "W 4.86 0.92 -1.67", "W 3.21 3.78 -1.67", "W 1.56 -4.80 -1.67", "W -3.39 3.78 -1.67", "W -1.74 -4.80 -1.67", "W -5.04 0.92 -1.67", "Se -0.09 -0.04 -3.33", "Se 3.21 -0.03 -3.33", "Se 1.56 2.82 -3.33", "Se 1.56 -2.89 -3.33", "Se -1.74 2.82 -3.33", "Se -1.74 -2.89 -3.33", "Se -3.39 -0.03 -3.33", "Se 4.86 2.82 -3.33", "Se 4.86 -2.89 -3.33"]}, "run_times": ["r²SCAN relaxation in VASP (93 atoms): 1,131 s on 32 vCPUs (AMD EPYC).", "single points of a free atom or molecule in VASP, in several spin states (r²SCAN), 2 runs (1 atoms): 32 to 46 s each on 16 vCPUs (AMD EPYC).", "a leg of a r²SCAN trajectory in VASP, 5 runs (94 atoms): 2,556 to 7,815 s each on 32 vCPUs (Intel Xeon).", "r²SCAN relaxation in VASP, after an impact, 2 runs (92 atoms): 1,601 to 2,877 s each on 32 vCPUs (AMD EPYC).", "single points in VASP (r²SCAN, r²SCAN+rVV10, PBEsol, RPBE), 3 runs (92 to 94 atoms): 334 to 558 s each on 32 vCPUs (AMD EPYC, Intel Xeon).", "single points of a free atom or molecule in VASP, in several spin states (r²SCAN, r²SCAN+rVV10, PBEsol, RPBE), 2 runs (1 atoms): 54 to 60 s each on 16 vCPUs (AMD EPYC).", "single point in VASP (r²SCAN), 2 runs (92 to 93 atoms): 836 to 1,104 s each on 32 vCPUs (AMD EPYC).", "r²SCAN single point in VASP, with Bader's charges by critic2 (93 atoms): 375 s on 32 vCPUs (Intel Xeon)."]}